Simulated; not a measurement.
{"material": "Pmc2₁ ScAlN₂(010) [wurtzite (10-10)] on P2₁ HfZrO₄(001) [ferroelectric hafnia (100)]", "family": "junctions of semiconductors and insulators", "design": {"substrate": "HfZrO4 P2_1", "film": "ScAlN2", "fit": 1}, "method": "One abrupt interface between two stoichiometric slabs in vacuum, at 0 K, with the film strained to the substrate. Indices are on the axes of each space group's standard setting. Each crystal was relaxed beforehand in r²SCAN+rVV10 in VASP. The learned potential PET-MAD ranked its faces and endings, and with D3 chose the arrangement, and but for magnetic metals and some other magnets set the film's thinning and inner displacements and each slab's far face, which DFT holds as they are. r²SCAN+rVV10 in our DFT code (PAW, 480 eV, dipole correction) relaxed up to 6 Å on each side of the interface, and the same atoms of each slab alone, for up to three pairs of endings. The values are those of the pair with the highest work of separation less the cost of its two cuts, which is the potential's less what the bare slabs gain in DFT. Band edges are those of the unstrained bulk crystals in HSE06, plus any spin–orbit shift from r²SCAN in VASP, lined up by the atoms' potentials in each slab's middle, and followed to the interface along any field there.", "check_against_measurements": {"summary": "The valence offsets were compared with published measurements on 103 pairs, whatever face was measured, and the conduction offsets on 40, many of them derived from measured gaps. They were 0.91 and 0.93 eV off (root mean square). Half of the valence offsets were within 0.38 eV, but 19 missed by over 1 eV, and the worst by 3.9 eV. Sorted afterwards, those with a face that is said to be made neutral by a partly filled plane, or with a warning of a field, did no better than predicting no change, and those with a gap of over 6 eV were about 1.2 eV off. The work and the dipole are unchecked. About a fifth of the library was added after this comparison: most of its magnets, ordered alloys and semimetals, every crystal of over 24 atoms, and those with Pr, Nd or a noble gas.", "properties": {"valence offset": {"bar": "missed, with a mean error in a change of 0.92 eV, against a bar of 0.35 and 1.76 for predicting no change", "least_change_taken_as_resolved": "0.95 eV"}, "conduction offset": {"bar": "missed, with a mean error in a change of 0.70 eV, against a bar of 0.35 and 1.42 for predicting no change", "least_change_taken_as_resolved": "0.95 eV"}}}, "warnings": ["Under this face, HfZrO₄'s ordered cell has planes with unlike shares of Hf and Zr, where a random alloy's are alike. So its bare levels and the values belong to this ordering and ending, and needn't be the alloy's.", "Under this face, ScAlN₂'s ordered cell has planes with unlike shares of Sc and Al, where a random alloy's are alike. So its bare levels and the values belong to this ordering and ending, and needn't be the alloy's.", "HfZrO₄ is a small ordered cell, which stands for a crystal whose mixed atoms are usually disordered. Its gap and band edges may differ from a random one's by a few tenths of an eV.", "ScAlN₂ is a small ordered cell, which stands for a crystal whose mixed atoms are usually disordered. Its gap and band edges may differ from a random one's by a few tenths of an eV.", "Nothing tests how far the two crystals would react in time, or whether this interface could be grown. Other faces, endings or oxygen contents can give very different values."], "caution": "Some of these results are doubtful; see the notes after them.", "substrate": {"formula": "HfZrO4", "space_group": "P2_1", "lattice_lengths_A": [5.039, 5.06, 5.247], "face": "(001)", "cells_in_the_ending": 1, "outer_planes_before_relaxing": "O, O at 0.5 Å, Hf at 1.0 Å, Hf at 1.4 Å (the cut goes through a plane of O₂, and leaves it partly filled, with O)", "on_the_relaxed_bare_face": "each element's outermost atom lies at a depth of 0.0 Å for O, 0.9 Å for Hf and 3.5 Å for Zr", "hse06_gap_eV": 5.72, "r2scan_rvv10_gap_without_spin_orbit_coupling_eV": 4.6, "spin_orbit_coupling_included": true, "bare_ionisation_energy_eV": 8.75, "bare_electron_affinity_eV": 3.03}, "film": {"formula": "ScAlN2", "space_group": "Pmc2_1", "lattice_lengths_A": [3.322, 5.916, 4.934], "face": "(010)", "cells_in_the_ending": 1, "outer_planes_before_relaxing": "ScN, AlN at 1.0 Å, AlN at 2.8 Å", "on_the_relaxed_bare_face": "each element's outermost atom lies at a depth of 0.0 Å for Sc, 0.0 Å for N and 0.8 Å for Al", "note": "The lattice lengths are the unstrained crystal's, and the bare levels the strained film's.", "hse06_gap_eV": 4.21, "r2scan_rvv10_gap_without_spin_orbit_coupling_eV": 3.37, "spin_orbit_coupling_included": false, "bare_ionisation_energy_eV": 4.56, "bare_electron_affinity_eV": 0.35}, "fit": "3 cells of ScAlN₂(010) on 2 of HfZrO₄(001), with [001] along [100], in 51.0 Å² and 192 atoms; the film is strained by +2.1% and +1.6% in the plane and −1.8% along its normal", "values": {"valence_offset_eV": 2.0, "conduction_offset_eV": 0.49, "work_of_separation_J_per_m2": 2.15, "shortest_distance_across_A": 2.05, "interface_dipole_eV": -2.19, "alignment": "staggered (type II), with the lower conduction edge in HfZrO₄ and the higher valence edge in ScAlN₂"}, "standard_errors": {}, "definitions": {"valence_offset_eV": "The film's valence edge less the substrate's.", "conduction_offset_eV": "The film's conduction edge less the substrate's.", "work_of_separation_J_per_m2": "The energy to part the interface into two relaxed slabs, with the film still strained.", "shortest_distance_across_A": "The shortest distance between an atom of the substrate and one of the film.", "interface_dipole_eV": "How far joining raises the film's levels against the substrate's, from where a common vacuum level puts them."}, "search": ["the learned potential PET-MAD, with D3's dispersion, relaxed 32 placings of 2 pairs of endings, and has a work of separation of 2.17 J/m² for this one", "HfZrO₄ ends, before relaxing and in one cell of its face, in O, O at 0.5 Å, Hf at 1.0 Å, Hf at 1.4 Å (the cut goes through a plane of O₂, and leaves it partly filled, with O)", "ScAlN₂ ends, before relaxing and in one cell of its face, in ScN, AlN at 1.0 Å, AlN at 2.8 Å", "HfZrO₄'s indices are on its ordered cell's axes, and its (001) is the (100) face of its parent ferroelectric hafnia", "ScAlN₂'s indices are on its ordered cell's axes, and its (010) is the (10-10) face of its parent wurtzite"], "other_endings": ["in the same DFT with HfZrO₄ ending in O, O at 0.5 Å, Zr at 1.1 Å, Zr at 1.4 Å (the cut goes through a plane of O₂, and leaves it partly filled, with O), which ranks 0.12 J/m² behind: valence offset +2.00 eV, conduction offset +0.49 eV, dipole −2.02 eV and work of separation 2.03 J/m², with a bare ionisation energy of 8.58 eV for HfZrO₄ and Sc–O nearest across (its joined cell's furthest atom, of Zr, moved 1.02 Å)"], "bonding": "shortest distance across 2.05 Å (Sc–O, the film's atom first); contacts within 1.17 times their covalent radii and 0.7 Å of both atoms' shortest: Sc–O 9.8 per nm² at 2.05–2.45 Å, N–Hf 3.9 per nm² at 2.18–2.19 Å", "structure": {"cell_A": [[5.039, 0.0, 0.0], [0.0, 10.121, 0.0], [0.0, 0.0, 57.6]], "symbols": "O O Zr Zr O O O O Hf Hf O O O O Zr Zr O O O O Hf Hf O O O O Zr Zr O O O O Hf Hf O O O O Zr Zr O O O O Hf Hf O O O O Zr Zr O O O O Hf Hf O O O O Zr Zr O O O O Hf Hf O O O O Zr Zr O O O O Hf Hf O O O O Zr Zr O O O O Hf Hf O O Sc N Al N N Al N Sc Sc N Al N N Al N Sc Sc N Al N N Al N Sc Sc N Al N N Al N Sc Sc N Al N N Al N Sc Sc N Al N N Al N Sc Sc N Al N N Al N Sc Sc N Al N N Al N Sc Sc N Al N N Al N Sc Sc N Al N N Al N Sc Sc N Al N N Al N Sc Sc N Al N N Al N Sc", "substrate_atoms": 96, "positions_from_the_learned_potential_A": [[5.01, 1.25, 7.16], [2.55, 3.94, 7.33], [3.82, 2.53, 8.11], [1.22, 5.11, 8.26], [2.29, 1.61, 8.97], [4.96, 3.79, 9.24], [4.92, 1.27, 9.76], [2.31, 4.19, 10.08], [1.2, 2.53, 10.69], [3.86, 5.08, 11.01], [2.83, 1.75, 11.58], [0.19, 3.79, 11.99], [0.18, 1.27, 12.31], [2.89, 4.36, 12.8], [3.86, 2.51, 13.33], [1.18, 5.04, 13.66], [2.14, 1.83, 14.19], [4.84, 3.78, 14.73], [4.83, 1.25, 14.9], [2.17, 4.34, 15.43], [1.16, 2.52, 15.95], [3.87, 5.05, 16.28], [2.86, 1.8, 16.81], [0.2, 3.78, 17.33], [0.19, 1.25, 17.5], [2.9, 4.36, 18.04], [3.86, 2.51, 18.57], [1.18, 5.04, 18.9], [2.14, 1.83, 19.43], [4.84, 3.78, 19.98], [4.83, 1.25, 20.15], [2.17, 4.34, 20.67], [1.16, 2.52, 21.19], [3.87, 5.05, 21.53], [2.86, 1.8, 22.05], [0.17, 3.79, 22.52], [0.16, 1.24, 22.89], [2.88, 4.23, 23.29], [3.86, 2.57, 23.92], [1.19, 4.99, 24.07], [2.51, 1.31, 24.76], [0.48, 3.33, 24.96], [0.13, 0.74, 25.9], [3.15, 3.47, 26.02], [1.57, 2.21, 26.37], [4.18, 4.72, 27.19], [2.42, 0.93, 27.68], [0.82, 3.51, 27.74], [5.01, 6.31, 7.16], [2.55, 9.0, 7.33], [3.82, 7.59, 8.11], [1.22, 0.05, 8.26], [2.29, 6.67, 8.97], [4.96, 8.85, 9.24], [4.92, 6.33, 9.76], [2.31, 9.25, 10.08], [1.2, 7.59, 10.69], [3.86, 0.02, 11.01], [2.83, 6.81, 11.58], [0.19, 8.85, 11.99], [0.18, 6.33, 12.31], [2.89, 9.42, 12.8], [3.86, 7.57, 13.33], [1.18, 10.1, 13.66], [2.14, 6.89, 14.19], [4.84, 8.84, 14.73], [4.83, 6.31, 14.9], [2.17, 9.4, 15.43], [1.16, 7.58, 15.95], [3.87, 10.11, 16.28], [2.86, 6.87, 16.81], [0.2, 8.84, 17.33], [0.19, 6.31, 17.5], [2.9, 9.42, 18.04], [3.86, 7.57, 18.57], [1.18, 10.1, 18.9], [2.14, 6.89, 19.43], [4.84, 8.84, 19.98], [4.83, 6.31, 20.15], [2.17, 9.4, 20.67], [1.16, 7.58, 21.19], [3.87, 10.11, 21.53], [2.86, 6.87, 22.05], [0.17, 8.86, 22.51], [0.17, 6.3, 22.86], [2.88, 9.3, 23.3], [3.88, 7.65, 23.9], [1.16, 10.04, 24.1], [2.54, 6.38, 24.75], [0.54, 8.31, 24.9], [0.15, 5.86, 25.87], [3.21, 8.57, 26.04], [1.62, 7.3, 26.38], [4.07, 9.75, 27.37], [2.45, 5.87, 27.54], [0.83, 8.65, 27.62], [3.84, 1.87, 50.44], [1.82, 1.87, 50.43], [1.35, 3.55, 49.65], [4.46, 3.55, 49.51], [1.94, 3.56, 47.84], [3.81, 3.56, 47.73], [4.25, 1.87, 46.86], [1.38, 1.87, 46.82], [3.89, 1.86, 44.76], [1.72, 1.87, 44.72], [1.3, 3.55, 43.83], [4.45, 3.55, 43.71], [1.93, 3.55, 42.07], [3.81, 3.55, 41.95], [4.24, 1.87, 41.06], [1.37, 1.86, 41.02], [3.89, 1.86, 38.95], [1.72, 1.87, 38.91], [1.3, 3.55, 38.02], [4.45, 3.55, 37.9], [1.93, 3.55, 36.26], [3.81, 3.55, 36.14], [4.24, 1.87, 35.25], [1.37, 1.86, 35.21], [3.89, 1.89, 33.16], [1.73, 1.89, 33.15], [1.33, 3.57, 32.22], [4.49, 3.58, 32.12], [2.04, 3.56, 30.49], [3.92, 3.49, 30.34], [4.4, 1.8, 29.6], [1.41, 1.89, 29.44], [3.84, 5.24, 50.44], [1.82, 5.24, 50.43], [1.35, 6.93, 49.65], [4.46, 6.93, 49.51], [1.94, 6.93, 47.84], [3.81, 6.93, 47.73], [4.25, 5.24, 46.86], [1.38, 5.24, 46.82], [3.89, 5.24, 44.76], [1.72, 5.24, 44.72], [1.3, 6.92, 43.83], [4.45, 6.93, 43.71], [1.93, 6.92, 42.07], [3.81, 6.92, 41.95], [4.24, 5.24, 41.06], [1.37, 5.24, 41.02], [3.89, 5.24, 38.95], [1.72, 5.24, 38.91], [1.3, 6.92, 38.02], [4.45, 6.93, 37.9], [1.93, 6.92, 36.26], [3.81, 6.92, 36.14], [4.24, 5.24, 35.25], [1.37, 5.24, 35.21], [3.9, 5.27, 33.12], [1.74, 5.26, 33.12], [1.29, 6.9, 32.17], [4.45, 6.93, 31.99], [1.93, 6.86, 30.41], [3.82, 6.91, 30.21], [4.35, 5.19, 29.33], [1.5, 5.14, 29.31], [3.84, 8.62, 50.44], [1.82, 8.61, 50.43], [1.35, 0.18, 49.65], [4.46, 0.18, 49.51], [1.94, 0.18, 47.84], [3.81, 0.18, 47.73], [4.25, 8.62, 46.86], [1.38, 8.62, 46.82], [3.89, 8.61, 44.76], [1.72, 8.62, 44.72], [1.3, 0.17, 43.83], [4.45, 0.18, 43.71], [1.93, 0.18, 42.07], [3.81, 0.18, 41.95], [4.24, 8.61, 41.06], [1.37, 8.61, 41.02], [3.89, 8.61, 38.95], [1.72, 8.62, 38.91], [1.3, 0.17, 38.02], [4.45, 0.18, 37.9], [1.93, 0.18, 36.26], [3.81, 0.18, 36.14], [4.24, 8.61, 35.25], [1.37, 8.61, 35.21], [3.88, 8.57, 33.14], [1.71, 8.58, 33.11], [1.27, 0.19, 32.29], [4.43, 0.16, 32.2], [1.9, 0.25, 30.58], [3.78, 0.26, 30.45], [3.85, 8.76, 29.33], [1.63, 8.68, 29.5]], "relaxed_positions_A": [[5.01, 1.25, 7.16], [2.55, 3.94, 7.33], [3.82, 2.53, 8.11], [1.22, 5.11, 8.26], [2.29, 1.61, 8.97], [4.96, 3.79, 9.24], [4.92, 1.27, 9.76], [2.31, 4.19, 10.08], [1.2, 2.53, 10.69], [3.86, 5.08, 11.01], [2.83, 1.75, 11.58], [0.19, 3.79, 11.99], [0.18, 1.27, 12.31], [2.89, 4.36, 12.8], [3.86, 2.51, 13.33], [1.18, 5.04, 13.66], [2.14, 1.83, 14.19], [4.84, 3.78, 14.73], [4.83, 1.25, 14.9], [2.17, 4.34, 15.43], [1.16, 2.52, 15.95], [3.87, 5.05, 16.28], [2.86, 1.8, 16.81], [0.2, 3.78, 17.33], [0.19, 1.25, 17.5], [2.9, 4.36, 18.04], [3.86, 2.51, 18.57], [1.18, 5.04, 18.9], [2.14, 1.83, 19.43], [4.84, 3.78, 19.98], [4.83, 1.25, 20.15], [2.17, 4.34, 20.67], [1.16, 2.52, 21.19], [3.87, 5.05, 21.53], [2.86, 1.8, 22.05], [0.19, 3.8, 22.5], [0.17, 1.25, 22.86], [2.9, 4.23, 23.29], [3.89, 2.58, 23.94], [1.21, 5.01, 24.06], [2.52, 1.33, 24.74], [0.51, 3.35, 24.95], [0.13, 0.77, 25.85], [3.17, 3.46, 26.01], [1.58, 2.22, 26.37], [4.2, 4.74, 27.17], [2.41, 0.93, 27.67], [0.84, 3.54, 27.72], [5.01, 6.31, 7.16], [2.55, 9.0, 7.33], [3.82, 7.59, 8.11], [1.22, 0.05, 8.26], [2.29, 6.67, 8.97], [4.96, 8.85, 9.24], [4.92, 6.33, 9.76], [2.31, 9.25, 10.08], [1.2, 7.59, 10.69], [3.86, 0.02, 11.01], [2.83, 6.81, 11.58], [0.19, 8.85, 11.99], [0.18, 6.33, 12.31], [2.89, 9.42, 12.8], [3.86, 7.57, 13.33], [1.18, 10.1, 13.66], [2.14, 6.89, 14.19], [4.84, 8.84, 14.73], [4.83, 6.31, 14.9], [2.17, 9.4, 15.43], [1.16, 7.58, 15.95], [3.87, 10.11, 16.28], [2.86, 6.87, 16.81], [0.2, 8.84, 17.33], [0.19, 6.31, 17.5], [2.9, 9.42, 18.04], [3.86, 7.57, 18.57], [1.18, 10.1, 18.9], [2.14, 6.89, 19.43], [4.84, 8.84, 19.98], [4.83, 6.31, 20.15], [2.17, 9.4, 20.67], [1.16, 7.58, 21.19], [3.87, 10.11, 21.53], [2.86, 6.87, 22.05], [0.18, 8.87, 22.49], [0.17, 6.31, 22.85], [2.91, 9.31, 23.3], [3.9, 7.66, 23.92], [1.17, 10.06, 24.09], [2.56, 6.39, 24.74], [0.58, 8.31, 24.88], [0.15, 5.89, 25.86], [3.24, 8.59, 26.04], [1.66, 7.32, 26.38], [4.08, 9.78, 27.39], [2.48, 5.89, 27.52], [0.85, 8.67, 27.59], [3.86, 1.86, 50.44], [1.83, 1.86, 50.43], [1.36, 3.55, 49.64], [4.48, 3.55, 49.5], [1.95, 3.55, 47.84], [3.83, 3.55, 47.72], [4.26, 1.86, 46.86], [1.39, 1.86, 46.82], [3.91, 1.86, 44.76], [1.74, 1.86, 44.72], [1.31, 3.54, 43.83], [4.47, 3.54, 43.71], [1.95, 3.54, 42.06], [3.83, 3.54, 41.95], [4.26, 1.86, 41.05], [1.39, 1.86, 41.02], [3.91, 1.86, 38.95], [1.74, 1.86, 38.91], [1.31, 3.54, 38.02], [4.47, 3.54, 37.9], [1.95, 3.54, 36.25], [3.83, 3.54, 36.14], [4.26, 1.86, 35.24], [1.39, 1.86, 35.21], [3.91, 1.88, 33.17], [1.75, 1.88, 33.14], [1.34, 3.56, 32.22], [4.5, 3.56, 32.11], [2.03, 3.55, 30.47], [3.92, 3.48, 30.33], [4.4, 1.78, 29.56], [1.42, 1.87, 29.43], [3.86, 5.23, 50.44], [1.83, 5.23, 50.43], [1.36, 6.92, 49.64], [4.48, 6.92, 49.5], [1.95, 6.92, 47.84], [3.83, 6.92, 47.72], [4.26, 5.23, 46.86], [1.39, 5.24, 46.82], [3.91, 5.23, 44.76], [1.74, 5.23, 44.72], [1.31, 6.91, 43.83], [4.47, 6.92, 43.71], [1.95, 6.92, 42.06], [3.83, 6.91, 41.95], [4.26, 5.23, 41.05], [1.39, 5.23, 41.02], [3.91, 5.23, 38.95], [1.74, 5.23, 38.91], [1.31, 6.91, 38.02], [4.47, 6.92, 37.9], [1.95, 6.92, 36.25], [3.83, 6.91, 36.14], [4.26, 5.23, 35.24], [1.39, 5.23, 35.21], [3.92, 5.25, 33.12], [1.75, 5.25, 33.11], [1.3, 6.89, 32.16], [4.45, 6.92, 31.99], [1.92, 6.86, 30.39], [3.82, 6.89, 30.21], [4.36, 5.18, 29.32], [1.51, 5.13, 29.29], [3.86, 8.61, 50.44], [1.83, 8.61, 50.43], [1.36, 0.17, 49.64], [4.48, 0.17, 49.5], [1.95, 0.17, 47.84], [3.83, 0.17, 47.72], [4.26, 8.61, 46.86], [1.39, 8.61, 46.82], [3.91, 8.6, 44.76], [1.74, 8.61, 44.72], [1.31, 0.17, 43.83], [4.47, 0.17, 43.71], [1.95, 0.17, 42.06], [3.83, 0.17, 41.95], [4.26, 8.61, 41.05], [1.39, 8.6, 41.02], [3.91, 8.6, 38.95], [1.74, 8.61, 38.91], [1.31, 0.17, 38.02], [4.47, 0.17, 37.9], [1.95, 0.17, 36.25], [3.83, 0.17, 36.14], [4.26, 8.61, 35.24], [1.39, 8.6, 35.21], [3.89, 8.56, 33.14], [1.73, 8.57, 33.11], [1.28, 0.18, 32.29], [4.44, 0.15, 32.19], [1.9, 0.24, 30.57], [3.79, 0.25, 30.44], [3.86, 8.75, 29.31], [1.62, 8.67, 29.49]], "largest_force_eV_per_A": 0.012}, "notes_on_the_results": {"warnings": ["HfZrO₄'s bare levels, and so the dipole, are those of its partly filled plane, and may be far from a real surface's. So may the line-up, where the crystals hardly bond.", "The joined cell has rearranged, moving an atom of O in HfZrO₄ by 1.3 Å, and another search could end elsewhere."]}, "run_times": ["structure search with the learned potential PET-MAD and D3 (192 atoms): 463 s on 16 vCPUs (AMD EPYC).", "r²SCAN+rVV10 potentials and edges of a bulk crystal in our DFT code, 2 runs (8 to 12 atoms): 4 to 9 s each on 16 vCPUs (AMD EPYC).", "HSE06 band edges of a bulk crystal in our DFT code, 2 runs (8 to 12 atoms): 5 to 15 s each on 16 vCPUs (AMD EPYC, Intel Xeon).", "r²SCAN+rVV10 relaxation of a slab in our DFT code, 5 runs (96 to 192 atoms): 47 to 632 s each on 16 vCPUs (AMD EPYC, Intel Xeon).", "r²SCAN+rVV10 single point of a slab in our DFT code, 5 runs (96 to 192 atoms): 36 to 133 s each on 16 vCPUs (AMD EPYC, Intel Xeon)."]}